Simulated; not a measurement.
{"series": "Paramagnetic defects on a site of O in bixbyite Y₂O₃, at the charge -1", "what_changes": "what is there (a small v is a vacancy)", "about": "These values are gathered from the members' own records, and the series may have further members that aren't given here. A pair of members is compared in the methods that have both. The methods disagree on it if two put it in opposite orders, each by more than any stated margin, and it's otherwise too close to tell if one is within that margin. Signs are counted likewise. A percentage is null where the mean size is within the margin. Agreement between methods doesn't show that they're right.", "quantities": [{"quantity": "the principal hyperfine coupling of ¹⁷O, for the shell and along the axis where it's largest in HSE06, in MHz", "methods_and_checks": ["These are calculated by DFT in VASP, in HSE06, a dielectric-dependent PBE0, r²SCAN and PBEsol, all at HSE06's static structure, with no spin–orbit coupling. Even in the hybrids, a small isotropic part can be off by tens of per cent or more for that reason, as each record's tests on radicals show. Each cell has one k-point. For the same spin density a coupling goes as 1/S. Against measured couplings, HSE06's median error in size was 7% for nuclei other than transition-metal guests' own, which passed our check, and 39% for those, which missed it: d³ and d⁵ ions were too small, and the d⁷ and d⁸ ions of Co, Ni and Cu too large."], "members": [{"member": "Cl_O, S = 1", "HSE06": -11.9, "DD-PBE0": -12.2, "r²SCAN": -13.4, "PBEsol": -10.2}, {"member": "v_O, S = 1/2", "HSE06": -15.2, "DD-PBE0": -15.8, "r²SCAN": -17.3, "PBEsol": -10.4}], "agreement": {"margin": 1.0, "all methods": {"on_each_member's_sign": {"agree": 2, "disagree": 0}, "on_each_pair's_order": {"agree": 0, "disagree": 0, "too_close_to_tell": 1}}, "DD-PBE0 against HSE06": {"on_each_member's_sign": {"agree": 2, "disagree": 0}, "on_each_pair's_order": {"agree": 1, "disagree": 0}, "mean_difference": -0.45, "mean_absolute_difference_as_percent_of_the_mean_size": 3.3, "mean_absolute_difference_in_changes_between_members_as_percent_of_their_mean_size": 9.1}, "r²SCAN against HSE06": {"on_each_member's_sign": {"agree": 2, "disagree": 0}, "on_each_pair's_order": {"agree": 1, "disagree": 0}, "mean_difference": -1.8, "mean_absolute_difference_as_percent_of_the_mean_size": 13.3, "mean_absolute_difference_in_changes_between_members_as_percent_of_their_mean_size": 18.2}, "PBEsol against HSE06": {"on_each_member's_sign": {"agree": 2, "disagree": 0}, "on_each_pair's_order": {"agree": 0, "disagree": 0, "too_close_to_tell": 1}, "mean_difference": 3.25, "mean_absolute_difference_as_percent_of_the_mean_size": 24.0, "mean_absolute_difference_in_changes_between_members_as_percent_of_their_mean_size": 93.9}}}, {"quantity": "the principal hyperfine coupling of ⁸⁹Y, for the shell and along the axis where it's largest in HSE06, in MHz", "methods_and_checks": ["These are calculated by DFT in VASP, in HSE06, a dielectric-dependent PBE0, r²SCAN and PBEsol, all at HSE06's static structure, with no spin–orbit coupling. Even in the hybrids, a small isotropic part can be off by tens of per cent or more for that reason, as each record's tests on radicals show. Each cell has one k-point. For the same spin density a coupling goes as 1/S. Against measured couplings, HSE06's median error in size was 7% for nuclei other than transition-metal guests' own, which passed our check, and 39% for those, which missed it: d³ and d⁵ ions were too small, and the d⁷ and d⁸ ions of Co, Ni and Cu too large."], "members": [{"member": "Cl_O, S = 1", "HSE06": -49.2, "DD-PBE0": -49.6, "r²SCAN": -46.8, "PBEsol": -47.4}, {"member": "v_O, S = 1/2", "HSE06": -55.2, "DD-PBE0": -55.9, "r²SCAN": -57.6, "PBEsol": -46.7}], "agreement": {"margin": 1.0, "all methods": {"on_each_member's_sign": {"agree": 2, "disagree": 0}, "on_each_pair's_order": {"agree": 0, "disagree": 0, "too_close_to_tell": 1}}, "DD-PBE0 against HSE06": {"on_each_member's_sign": {"agree": 2, "disagree": 0}, "on_each_pair's_order": {"agree": 1, "disagree": 0}, "mean_difference": -0.55, "mean_absolute_difference_as_percent_of_the_mean_size": 1.1, "mean_absolute_difference_in_changes_between_members_as_percent_of_their_mean_size": 5.0}, "r²SCAN against HSE06": {"on_each_member's_sign": {"agree": 2, "disagree": 0}, "on_each_pair's_order": {"agree": 1, "disagree": 0}, "mean_difference": 0.0, "mean_absolute_difference_as_percent_of_the_mean_size": 4.6, "mean_absolute_difference_in_changes_between_members_as_percent_of_their_mean_size": 80.0}, "PBEsol against HSE06": {"on_each_member's_sign": {"agree": 2, "disagree": 0}, "on_each_pair's_order": {"agree": 0, "disagree": 0, "too_close_to_tell": 1}, "mean_difference": 5.15, "mean_absolute_difference_as_percent_of_the_mean_size": 9.9, "mean_absolute_difference_in_changes_between_members_as_percent_of_their_mean_size": 111.7}}}]}